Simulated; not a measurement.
{"title": "Diffusion of Ag through ZrB₂, as an interstitial", "series": ["Ag in conducting borides, oxides and phosphides, between the sites", "Guests in ZrB₂, between the sites"], "method": "Plane-wave PAW DFT in our DFT code, in a neutral periodic cell of the ideal crystal, of fixed size, at 0 K, with no zero-point energy or spin–orbit coupling. The learned potentials PET-MAD-S 1.6 and PET-OMat-S 1.0 proposed starting structures, and give none of the values. r²SCAN relaxed them with quicker settings: a 2×2×2 k-mesh, a smearing of 0.2 eV, coarser grids, larger cores for a host's late metals, and plane waves that fade out around 390 eV. r²SCAN's energies are single points at those structures, on a 5×5×5 mesh (interpolated from a coarser one) with that cutoff at 450 eV and a search for lower electronic and magnetic states, and are extrapolated from a smearing of 0.1 eV to none. PBEsol, RPBE and optB86b-vdW gave single points on the coarse mesh, with spin only where r²SCAN has moments and with those structures stretched to each one's own lattice, and take r²SCAN's correction for the mesh. HSE06 did likewise at r²SCAN's lattice, for r²SCAN's lowest form and highest saddle alone, though a hybrid on so coarse a mesh is unreliable in a conductor.", "search": "As the barrier was high, each potential led a search of its own. In the one that is kept, the potential found 18 forms and tried 107 paths between them. Over both, r²SCAN made 101 relaxations, screened the saddles that could matter by single points, and made 73 climbing-image elastic bands, from bent starts. No saddle's vibrations were calculated. The search lets the guest push out a host atom that stays near, but adds no other defect to the ideal crystal. This is diffusion through the perfect lattice, while in a real film grain boundaries are often much faster.", "definitions": "The migration barrier is the highest saddle of the lowest path found on which the guest can travel without end, over the defect's lowest form. The highest saddle over the guest's own element is the solution energy plus the barrier. The guest comes from face-centred cubic Ag. A relaxation volume is by how much the defect would swell the crystal at a fixed shape (which the bulk modulus also assumes), and directions are on the conventional cell's three axes.", "known_errors": "Interstitials' barriers in compounds haven't been checked against measurements. In tests, a final mesh 1.6 times as dense moved 9 barriers by 0.01 eV on average (0.4% of their size, and 0.03 eV at most), and 21 vacancies' formation energies by 0.03 eV on average (1.4% of their size, and 0.13 eV at most). Cells of twice the size moved 14 barriers by 0.09 eV on average (3.0% of their size, and 0.39 eV at most), and 12 vacancies' formation energies by 0.07 eV on average (2.3% of their size, and 0.29 eV at most). VASP in our DFT code's place moved 7 barriers by 0.01 eV on average (0.3% of their size, and 0.02 eV at most), and 4 vacancies' formation energies by 0.01 eV on average (0.3% of their size, and 0.02 eV at most). The search can miss a lower path or form. Of 53 routes that a test searched again, twice as hard and with other potentials, 4 ended with a saddle or a resting form over 0.1 eV lower, and 2 with one that much higher, by up to 23% of the barrier. ", "doubts": ["Some of these results are doubtful; see the notes after them."], "host": {"name": "ZrB₂", "structure": "AlB₂ type", "space_group": "P6/mmm (191)", "r²SCAN lattice constants, Å": [3.168, 3.168, 3.551], "r²SCAN bulk modulus, GPa": 243, "supercell": "192 sites, at least 12.67 Å from their images", "formation energy, eV per atom": {"r²SCAN": -1.07, "PBEsol": -1.08, "RPBE": -1.0, "optB86b-vdW": -1.05}, "r²SCAN mean Bader charges, e": {"Zr": 1.65, "B": -0.83}, "r²SCAN chemical potentials, in eV from the pure elements'": {"Zr-rich": {"Zr": 0.0, "B": -1.6}, "B-rich": {"Zr": -3.2, "B": 0.0}}}, "values": {"migration barrier, eV": {"r²SCAN": 3.94, "PBEsol": 3.74, "RPBE": 3.85, "optB86b-vdW": 3.83, "HSE06": 4.03}, "solution energy, eV": {"r²SCAN": 9.64, "PBEsol": 9.62, "RPBE": 9.48, "optB86b-vdW": 9.48}, "highest saddle over the guest's own element, eV": {"r²SCAN": 13.58, "PBEsol": 13.36, "RPBE": 13.34, "optB86b-vdW": 13.31}, "directions": "That barrier is for travel within the (0 0 1) plane or any equivalent.", "migration barrier in all three dimensions (an upper bound), eV": {"r²SCAN": 4.15, "PBEsol": 4.0, "RPBE": 3.97, "optB86b-vdW": 4.04}, "with the guest never resting on a host atom's site": {"lowest such form over the lowest of all, eV": {"r²SCAN": 3.77, "PBEsol": 3.62, "RPBE": 3.66, "optB86b-vdW": 3.67}, "migration barrier from that form, eV": {"r²SCAN": 0.17, "PBEsol": 0.12, "RPBE": 0.19, "optB86b-vdW": 0.15}}, "agreement": "r²SCAN, PBEsol, RPBE and optB86b-vdW put the migration barrier from 3.74 to 3.94 eV, a spread of 5% of r²SCAN's value."}, "rates": {"about": "Each is log₁₀ of a rate in s⁻¹, as ν exp(−E/kT) with that functional's energy. ν is 2.8 THz, the frequency in a sine-shaped well of the limiting hop's r²SCAN height, length and mass. That leaves out the entropy and the number of equivalent hops, which can add two or more decades, and an error of 0.1 eV is 0.75 decades at 400 °C.", "one interstitial's passages over the highest saddle": {"100 °C": {"r²SCAN": -40.8, "PBEsol": -38.1, "RPBE": -39.6, "optB86b-vdW": -39.2}, "400 °C": {"r²SCAN": -17.1, "PBEsol": -15.6, "RPBE": -16.4, "optB86b-vdW": -16.2}, "800 °C": {"r²SCAN": -6.1, "PBEsol": -5.1, "RPBE": -5.7, "optB86b-vdW": -5.5}}}, "the lowest form, in r²SCAN": {"form": "The guest is on a site of B, 0.05 Å from its centre. Empty or shared site: B (1.8 Å from the guest). An atom of B (2.1 Å from the guest) lies off the sites, 1.44 Å from an atom of B. An atom of B (2.1 Å from the guest) lies off the sites, 1.44 Å from an atom of B.", "guest's nearest atoms' distances, Å": {"B": [2.09, 2.09, 2.11, 2.11], "Zr": [2.67, 2.67, 2.69, 2.69, 2.69, 2.69]}, "guest's moment, μB": 0.0, "relaxation volume, Å³": 28.7, "atoms around the guest (x y z from it, Å)": "B -0.02 2.09 0.00; B -1.82 -1.02 0.00; B 1.36 -1.62 0.00; B 2.08 -0.37 0.00; Zr -1.67 0.97 -1.85; Zr -1.67 0.97 1.85; Zr -0.10 -1.93 -1.88; Zr 1.62 1.05 1.88; Zr 1.62 1.05 -1.88; Zr -0.10 -1.93 1.88; B -1.62 2.81 0.00; B -3.24 0.00 0.00; B 1.57 2.85 0.00; B -1.69 -2.78 0.00; B 1.45 -3.12 0.00; B 3.43 0.31 0.00"}, "the highest saddle, in r²SCAN": {"on a hop in which": "the guest moves 1.02 Å", "guest's nearest atoms' distances, Å": {"B": [1.93, 2.1, 2.36], "Zr": [2.23, 2.23]}, "guest's Bader charge, e": -0.5, "guest's Bader volume, Å³": 13.5, "guest's moment, μB": 0.0, "relaxation volume, Å³": 26.9, "atoms around the guest (x y z from it, Å)": "B 0.00 0.71 -1.80; B 0.00 -1.46 -1.51; Zr -2.08 -0.50 0.64; Zr 2.08 -0.51 0.64; B 0.00 0.53 2.30; Zr 0.00 2.50 0.51; B -1.61 1.47 -1.37; B 1.61 1.47 -1.36; B 0.00 -1.31 2.28; B 1.61 -2.25 -1.33; B -1.61 -2.25 -1.33; B 1.62 1.44 2.28; B -1.62 1.44 2.28; Zr 0.00 -3.11 0.47; B 3.20 0.52 -1.32; B -3.20 0.52 -1.32"}, "path": {"about": "Energies here are r²SCAN's with the quicker settings, over form A, which is the lowest with the final ones. These hops can be repeated without end, and each round advances the guest by 1.58 Å along [1 1 0] on average.", "forms": {"A": {"energy, eV": 0.0, "form": "The guest is on a site of B, 0.05 Å from its centre. Empty or shared site: B (1.8 Å from the guest). An atom of B (2.1 Å from the guest) lies off the sites, 1.44 Å from an atom of B. An atom of B (2.1 Å from the guest) lies off the sites, 1.44 Å from an atom of B."}, "B": {"energy, eV": 3.8, "form": "The guest lies off the sites, 1.27 Å from the nearest."}, "C": {"energy, eV": 3.9, "form": "The guest lies off the sites, 1.35 Å from the nearest."}}, "hops": [{"from": "B", "to": "C", "in which": "the guest moves 1.02 Å", "top, eV": 3.98}, {"from": "C", "to": "B", "in which": "the guest moves 1.02 Å", "top, eV": 3.98}]}, "notes_on_the_results": {"doubts": ["The search stopped with hops still untried that might give a lower path."]}, "run_times": ["r²SCAN relaxation of the perfect supercell, in our DFT code (192 atoms): 78 s on 16 vCPUs (AMD EPYC).", "r²SCAN single points at the full cutoff, on the fine mesh with a search for lower electronic states, and on the coarse mesh, in our DFT code (192 atoms): 702 s on 16 vCPUs (AMD EPYC).", "single points in PBEsol, RPBE, optB86b-vdW, in our DFT code (192 atoms): 159 s on 8 vCPUs (AMD EPYC).", "relaxations of a reference crystal or molecule in each functional, in our DFT code, 8 runs (1 to 36 atoms): 7 to 37 s each on 8 vCPUs (AMD EPYC, Intel Xeon).", "a search for forms and paths with the learned potential PET-OMat-S 1.0, which only proposes structures (193 atoms): 4,847 s on 8 vCPUs (AMD EPYC).", "a stretch of the search for the lowest path, which is many r²SCAN relaxations and elastic bands, in our DFT code, 11 runs (193 atoms): 2,712 to 4,826 s each on 16 vCPUs (AMD EPYC, AMD EPYC 9755, Intel Xeon).", "a stretch of the search for the lowest path, which is many r²SCAN relaxations and elastic bands, in our DFT code, 2 runs (193 atoms): 52 to 1,903 s each on one H100.", "a search for forms and paths with the learned potential PET-MAD-S 1.6, which only proposes structures (193 atoms): 14,583 s on 8 vCPUs (AMD EPYC).", "r²SCAN single points at the full cutoff, on the fine mesh with a search for lower electronic states, and on the coarse mesh, in our DFT code, 4 runs (193 atoms): 38 to 47 s each on one H100.", "single points in PBEsol, RPBE, optB86b-vdW, in our DFT code (193 atoms): 26 s on one H100.", "single points in HSE06, in our DFT code (193 atoms): 64 s on one H100."]}